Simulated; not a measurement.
{"material": "Fm-3m GeTe(100) on Fddd Ag₂SO₄(001)", "family": "junctions of semiconductors and insulators", "design": {"substrate": "Ag2SO4", "film": "GeTe Fm-3m", "fit": 1}, "method": "One abrupt interface between two stoichiometric slabs in vacuum, at 0 K, with the film strained to the substrate. Indices are on the axes of each space group's standard setting. Each crystal was relaxed beforehand in r²SCAN+rVV10 in VASP. The learned potential PET-MAD ranked its faces and endings, and with D3 chose the arrangement, and but for magnetic metals and some other magnets set the film's thinning and inner displacements and each slab's far face, which DFT holds as they are. r²SCAN+rVV10 in our DFT code (PAW, 480 eV, dipole correction) relaxed up to 6 Å on each side of the interface, and the same atoms of each slab alone, for up to three pairs of endings. The values are those of the pair with the highest work of separation less the cost of its two cuts, which is the potential's less what the bare slabs gain in DFT. Band edges are those of the unstrained bulk crystals in HSE06, plus any spin–orbit shift from r²SCAN in VASP, lined up by the atoms' potentials in each slab's middle, and followed to the interface along any field there.", "check_against_measurements": {"summary": "The valence offsets were compared with published measurements on 103 pairs, whatever face was measured, and the conduction offsets on 40, many of them derived from measured gaps. They were 0.91 and 0.93 eV off (root mean square). Half of the valence offsets were within 0.38 eV, but 19 missed by over 1 eV, and the worst by 3.9 eV. Sorted afterwards, those with a face that is said to be made neutral by a partly filled plane, or with a warning of a field, did no better than predicting no change, and those with a gap of over 6 eV were about 1.2 eV off. The work and the dipole are unchecked. About a fifth of the library was added after this comparison: most of its magnets, ordered alloys and semimetals, every crystal of over 24 atoms, and those with Pr, Nd or a noble gas.", "properties": {"valence offset": {"bar": "missed, with a mean error in a change of 0.92 eV, against a bar of 0.35 and 1.76 for predicting no change", "least_change_taken_as_resolved": "0.95 eV"}, "conduction offset": {"bar": "missed, with a mean error in a change of 0.70 eV, against a bar of 0.35 and 1.42 for predicting no change", "least_change_taken_as_resolved": "0.95 eV"}}}, "known_limit": "Our DFT code often warns that a k-mesh, which is shifted off Γ, lacks the crystal's symmetry. For 107 bulk crystals with that warning, the HSE06 gaps were within 0.1 eV of VASP's. Its effect on the slabs is untested.", "warnings": ["Spin–orbit coupling may close or invert GeTe's gap, which these edges don't allow for, so they may be out by a few tenths of an eV.", "Nothing tests how far the two crystals would react in time, or whether this interface could be grown. Other faces, endings or oxygen contents can give very different values."], "substrate": {"formula": "Ag2SO4", "space_group": "Fddd", "lattice_lengths_A": [5.774, 10.155, 12.617], "face": "(001)", "cells_in_the_ending": 1, "outer_planes_before_relaxing": "O₂, Ag₂S at 0.9 Å, O₂ at 1.7 Å", "on_the_relaxed_bare_face": "each element's outermost atom lies at a depth of 0.0 Å for O, 0.9 Å for S and 0.9 Å for Ag", "hse06_gap_eV": 3.16, "r2scan_rvv10_gap_without_spin_orbit_coupling_eV": 1.77, "spin_orbit_coupling_included": true, "bare_ionisation_energy_eV": 7.13, "bare_electron_affinity_eV": 3.96}, "film": {"formula": "GeTe", "space_group": "Fm-3m", "lattice_lengths_A": [5.945, 5.945, 5.945], "face": "(100)", "cells_in_the_ending": 1, "outer_planes_before_relaxing": "GeTe, GeTe at 3.0 Å", "on_the_relaxed_bare_face": "each element's outermost atom lies at a depth of 0.0 Å for Te and 0.2 Å for Ge", "note": "The lattice lengths are the unstrained crystal's, and the bare levels the strained film's.", "hse06_gap_eV": 0.28, "r2scan_rvv10_gap_without_spin_orbit_coupling_eV": 0.12, "spin_orbit_coupling_included": true, "bare_ionisation_energy_eV": 4.31, "bare_electron_affinity_eV": 4.03}, "fit": "5 cells of GeTe(100) on 3 of Ag₂SO₄(001), with [001] along [110], in 88.0 Å² and 206 atoms; the film is strained by +1.5% and −1.9% in the plane and +0.2% along its normal", "values": {"valence_offset_eV": 2.13, "conduction_offset_eV": -0.75, "work_of_separation_J_per_m2": 0.59, "shortest_distance_across_A": 2.07, "interface_dipole_eV": -0.68, "alignment": "straddling (type I), with the lower conduction edge in GeTe and the higher valence edge in GeTe"}, "standard_errors": {}, "definitions": {"valence_offset_eV": "The film's valence edge less the substrate's.", "conduction_offset_eV": "The film's conduction edge less the substrate's.", "work_of_separation_J_per_m2": "The energy to part the interface into two relaxed slabs, with the film still strained.", "shortest_distance_across_A": "The shortest distance between an atom of the substrate and one of the film.", "interface_dipole_eV": "How far joining raises the film's levels against the substrate's, from where a common vacuum level puts them."}, "search": ["the learned potential PET-MAD, with D3's dispersion, relaxed 32 placings, and has a work of separation of 0.52 J/m² for this one", "Ag₂SO₄ ends, before relaxing and in one cell of its face, in O₂, Ag₂S at 0.9 Å, O₂ at 1.7 Å", "GeTe ends, before relaxing and in one cell of its face, in GeTe, GeTe at 3.0 Å"], "other_endings": [], "bonding": "shortest distance across 2.07 Å (Ge–O, the film's atom first); contacts within 1.17 times their covalent radii and 0.7 Å of both atoms' shortest: Ge–O 2.3 per nm² at 2.07–2.10 Å, Ge–Ag 2.3 per nm² at 2.77–3.04 Å, Te–Ag 3.4 per nm² at 2.77–2.92 Å", "structure": {"cell_A": [[2.887, 5.078, 0.0], [-14.436, 5.078, 0.0], [0.0, 0.0, 56.0]], "symbols": "O O Ag Ag S O O O O Ag Ag S O O O O Ag Ag S O O O O Ag Ag S O O O O Ag Ag S O O O O Ag Ag S O O O O Ag Ag S O O O O Ag Ag S O O O O Ag Ag S O O O O Ag Ag S O O O O Ag Ag S O O O O Ag Ag S O O O O Ag Ag S O O O O Ag Ag S O O O O Ag Ag S O O O O Ag Ag S O O O O Ag Ag S O O O O Ag Ag S O O Ge Te Ge Te Ge Te Ge Te Ge Te Ge Te Ge Te Ge Te Ge Te Ge Te Ge Te Ge Te Ge Te Ge Te Ge Te Ge Te Ge Te Ge Te Ge Te Ge Te Ge Te Ge Te Ge Te Ge Te Ge Te Ge Te Ge Te Ge Te Ge Te Ge Te Ge Te Ge Te Ge Te Ge Te Ge Te Ge Te Ge Te Ge Te Ge Te Ge Te", "substrate_atoms": 126, "positions_from_the_learned_potential_A": [[-6.37, 6.73, 7.6], [-8.07, 8.5, 7.6], [-10.03, 9.39, 8.52], [-4.39, 5.89, 8.53], [-7.22, 7.62, 8.43], [-9.23, 3.41, 9.29], [-8.08, 6.75, 9.3], [-9.52, 9.29, 10.89], [-4.92, 5.94, 10.89], [-8.71, 3.27, 11.67], [-8.62, 6.89, 11.67], [-5.77, 5.08, 11.74], [-6.62, 5.95, 12.6], [-10.7, 4.21, 12.6], [-9.26, 6.75, 14.04], [-8.06, 3.41, 14.04], [-10.1, 4.38, 14.9], [-7.22, 5.78, 14.9], [-4.33, 7.62, 14.9], [-9.26, 8.48, 15.76], [-5.17, 6.75, 15.76], [-9.51, 4.21, 17.19], [-7.82, 5.95, 17.19], [-8.66, 8.31, 18.05], [-5.77, 6.92, 18.05], [-2.89, 5.08, 18.05], [-3.73, 5.95, 18.91], [-10.7, 9.29, 18.91], [-6.49, 6.59, 20.5], [-7.97, 8.51, 20.5], [-10.14, 9.48, 21.23], [-4.31, 5.76, 21.21], [-7.24, 7.54, 21.37], [-6.31, 8.26, 22.27], [-8.21, 6.79, 22.21], [-9.47, 9.39, 23.65], [-4.95, 5.53, 23.58], [-5.84, 8.14, 24.7], [-8.65, 6.97, 24.57], [-5.94, 4.74, 24.33], [-6.45, 5.68, 25.42], [-10.76, 4.53, 25.44], [-12.15, 6.73, 7.6], [0.59, 3.42, 7.6], [-1.37, 4.31, 8.52], [-10.17, 5.89, 8.53], [-12.99, 7.62, 8.43], [-12.12, 8.48, 9.29], [0.58, 1.67, 9.3], [-0.85, 4.21, 10.89], [-10.7, 5.94, 10.89], [-11.6, 8.35, 11.67], [0.04, 1.81, 11.67], [-11.55, 5.08, 11.74], [-12.39, 5.95, 12.6], [0.84, 4.21, 12.6], [-0.6, 1.67, 14.04], [-10.95, 8.48, 14.04], [1.44, 4.38, 14.9], [-12.99, 5.78, 14.9], [-10.1, 7.62, 14.9], [-0.6, 3.41, 15.76], [-10.95, 6.75, 15.76], [2.04, 4.21, 17.19], [-13.59, 5.95, 17.19], [-0.0, 3.24, 18.05], [-11.55, 6.92, 18.05], [-8.66, 5.08, 18.05], [-9.51, 5.95, 18.91], [-2.04, 4.21, 18.91], [-12.23, 6.69, 20.43], [0.74, 3.54, 20.49], [-1.57, 4.18, 21.14], [-10.09, 5.75, 21.13], [-12.95, 7.64, 21.34], [-11.97, 8.38, 22.19], [0.57, 1.8, 22.22], [-0.96, 4.35, 23.37], [-10.4, 5.76, 23.42], [-11.43, 8.72, 24.74], [-0.23, 1.75, 24.96], [-11.46, 5.29, 24.31], [-12.23, 6.42, 24.85], [0.68, 3.97, 25.07], [-3.49, 1.65, 7.6], [-5.18, 3.42, 7.6], [-7.15, 4.31, 8.52], [-1.51, 0.81, 8.53], [-4.33, 2.54, 8.43], [-3.45, 3.41, 9.29], [-2.31, 6.75, 9.3], [-6.63, 4.21, 10.89], [-2.03, 0.87, 10.89], [-2.94, 3.27, 11.67], [-2.84, 6.89, 11.67], [-0.0, 5.08, 11.74], [-0.84, 5.95, 12.6], [-4.93, 4.21, 12.6], [-3.49, 6.75, 14.04], [-2.29, 3.41, 14.04], [-4.33, 4.38, 14.9], [-1.44, 5.78, 14.9], [-1.44, 2.54, 14.9], [-6.37, 3.41, 15.76], [-2.29, 1.67, 15.76], [-3.73, 4.21, 17.19], [-2.04, 5.95, 17.19], [-5.77, 3.24, 18.05], [-2.89, 1.84, 18.05], [2.89, 5.08, 18.05], [-0.84, 0.87, 18.91], [-7.82, 4.21, 18.91], [-3.63, 1.52, 20.51], [-5.09, 3.46, 20.51], [-7.33, 4.2, 21.18], [-1.36, 0.83, 21.19], [-4.38, 2.47, 21.38], [-3.43, 3.18, 22.28], [-2.49, 6.82, 22.21], [-7.11, 4.38, 23.51], [-1.81, 0.69, 23.52], [-2.83, 3.31, 24.68], [-3.05, 6.29, 24.72], [0.01, 5.03, 24.25], [-0.72, 6.01, 25.1], [-5.34, 3.54, 24.92], [-3.81, 4.22, 48.22], [-2.2, 6.52, 48.4], [-2.34, 6.69, 45.55], [-3.66, 4.0, 45.44], [-3.72, 4.08, 42.43], [-2.27, 6.62, 42.43], [-2.27, 6.62, 39.45], [-3.72, 4.08, 39.45], [-3.72, 4.08, 36.47], [-2.27, 6.62, 36.47], [-2.27, 6.62, 33.49], [-3.72, 4.08, 33.49], [-3.84, 4.18, 30.57], [-2.16, 6.68, 30.44], [-2.37, 6.78, 27.61], [-3.43, 4.25, 27.36], [-9.0, 7.27, 48.22], [-10.28, 4.49, 48.4], [-10.42, 4.66, 45.55], [-8.86, 7.05, 45.44], [-8.91, 7.12, 42.43], [-10.36, 4.58, 42.43], [-10.36, 4.58, 39.45], [-8.91, 7.12, 39.45], [-8.91, 7.12, 36.47], [-10.36, 4.58, 36.47], [-10.36, 4.58, 33.49], [-8.91, 7.12, 33.49], [-9.0, 7.2, 30.52], [-10.33, 4.49, 30.55], [-10.58, 4.68, 27.52], [-8.9, 6.96, 27.38], [-7.85, 3.21, 48.22], [-6.24, 5.5, 48.4], [-6.38, 5.68, 45.55], [-7.7, 2.98, 45.44], [-7.76, 3.06, 42.43], [-6.31, 5.6, 42.43], [-6.31, 5.6, 39.45], [-7.76, 3.06, 39.45], [-7.76, 3.06, 36.47], [-6.31, 5.6, 36.47], [-6.31, 5.6, 33.49], [-7.76, 3.06, 33.49], [-7.95, 3.07, 30.46], [-6.25, 5.56, 30.55], [-6.52, 5.54, 27.5], [-7.73, 2.99, 27.45], [0.24, 5.24, 48.22], [-1.04, 2.46, 48.4], [-1.18, 2.63, 45.55], [0.38, 5.01, 45.44], [0.33, 5.09, 42.43], [-1.12, 2.55, 42.43], [-1.12, 2.55, 39.45], [0.33, 5.09, 39.45], [0.33, 5.09, 36.47], [-1.12, 2.55, 36.47], [-1.12, 2.55, 33.49], [0.33, 5.09, 33.49], [0.28, 5.28, 30.49], [-1.03, 2.55, 30.47], [-1.07, 2.9, 27.52], [0.47, 5.17, 27.8], [-13.04, 6.26, 48.22], [-11.44, 8.55, 48.4], [-11.57, 8.72, 45.55], [-12.9, 6.03, 45.44], [-12.96, 6.11, 42.43], [-11.51, 8.65, 42.43], [-11.51, 8.65, 39.45], [-12.96, 6.11, 39.45], [-12.96, 6.11, 36.47], [-11.51, 8.65, 36.47], [-11.51, 8.65, 33.49], [-12.96, 6.11, 33.49], [-13.05, 6.21, 30.47], [-11.46, 8.55, 30.45], [-11.63, 8.9, 27.53], [-12.95, 6.06, 27.71]], "relaxed_positions_A": [[-6.37, 6.73, 7.6], [-8.07, 8.5, 7.6], [-10.03, 9.39, 8.52], [-4.39, 5.89, 8.53], [-7.22, 7.62, 8.43], [-9.23, 3.41, 9.29], [-8.08, 6.75, 9.3], [-9.52, 9.29, 10.89], [-4.92, 5.94, 10.89], [-8.71, 3.27, 11.67], [-8.62, 6.89, 11.67], [-5.77, 5.08, 11.74], [-6.62, 5.95, 12.6], [-10.7, 4.21, 12.6], [-9.26, 6.75, 14.04], [-8.06, 3.41, 14.04], [-10.1, 4.38, 14.9], [-7.22, 5.78, 14.9], [-4.33, 7.62, 14.9], [-9.26, 8.48, 15.76], [-5.17, 6.75, 15.76], [-9.51, 4.21, 17.19], [-7.82, 5.95, 17.19], [-8.66, 8.31, 18.05], [-5.77, 6.92, 18.05], [-2.89, 5.08, 18.05], [-3.73, 5.95, 18.91], [-10.7, 9.29, 18.91], [-6.51, 6.6, 20.44], [-8.0, 8.51, 20.45], [-10.14, 9.49, 21.24], [-4.33, 5.74, 21.19], [-7.26, 7.55, 21.32], [-6.33, 8.28, 22.22], [-8.22, 6.8, 22.17], [-9.52, 9.39, 23.63], [-4.97, 5.52, 23.49], [-5.88, 8.13, 24.65], [-8.67, 6.96, 24.49], [-5.95, 4.73, 24.26], [-6.42, 5.65, 25.38], [-10.77, 4.58, 25.38], [-12.15, 6.73, 7.6], [0.59, 3.42, 7.6], [-1.37, 4.31, 8.52], [-10.17, 5.89, 8.53], [-12.99, 7.62, 8.43], [-12.12, 8.48, 9.29], [0.58, 1.67, 9.3], [-0.85, 4.21, 10.89], [-10.7, 5.94, 10.89], [-11.6, 8.35, 11.67], [0.04, 1.81, 11.67], [-11.55, 5.08, 11.74], [-12.39, 5.95, 12.6], [0.84, 4.21, 12.6], [-0.6, 1.67, 14.04], [-10.95, 8.48, 14.04], [1.44, 4.38, 14.9], [-12.99, 5.78, 14.9], [-10.1, 7.62, 14.9], [-0.6, 3.41, 15.76], [-10.95, 6.75, 15.76], [2.04, 4.21, 17.19], [-13.59, 5.95, 17.19], [0.0, 3.24, 18.05], [-11.55, 6.92, 18.05], [-8.66, 5.08, 18.05], [-9.51, 5.95, 18.91], [-2.04, 4.21, 18.91], [-12.23, 6.69, 20.38], [0.71, 3.52, 20.43], [-1.56, 4.23, 21.13], [-10.09, 5.73, 21.1], [-12.96, 7.64, 21.29], [-12.01, 8.38, 22.15], [0.55, 1.78, 22.15], [-0.99, 4.34, 23.33], [-10.47, 5.79, 23.34], [-11.44, 8.72, 24.79], [-0.21, 1.76, 24.71], [-11.5, 5.31, 24.26], [-12.27, 6.44, 24.8], [0.64, 3.98, 25.04], [-3.49, 1.65, 7.6], [-5.18, 3.42, 7.6], [-7.15, 4.31, 8.52], [-1.51, 0.81, 8.53], [-4.33, 2.54, 8.43], [-3.45, 3.41, 9.29], [-2.31, 6.75, 9.3], [-6.63, 4.21, 10.89], [-2.03, 0.87, 10.89], [-2.94, 3.27, 11.67], [-2.84, 6.89, 11.67], [-0.0, 5.08, 11.74], [-0.84, 5.95, 12.6], [-4.93, 4.21, 12.6], [-3.49, 6.75, 14.04], [-2.29, 3.41, 14.04], [-4.33, 4.38, 14.9], [-1.44, 5.78, 14.9], [-1.44, 2.54, 14.9], [-6.37, 3.41, 15.76], [-2.29, 1.67, 15.76], [-3.73, 4.21, 17.19], [-2.04, 5.95, 17.19], [-5.77, 3.24, 18.05], [-2.89, 1.84, 18.05], [2.89, 5.08, 18.05], [-0.84, 0.87, 18.91], [-7.82, 4.21, 18.91], [-3.64, 1.53, 20.42], [-5.1, 3.46, 20.44], [-7.31, 4.23, 21.17], [-1.4, 0.79, 21.16], [-4.38, 2.47, 21.31], [-3.44, 3.18, 22.21], [-2.48, 6.8, 22.14], [-7.14, 4.4, 23.47], [-1.84, 0.67, 23.45], [-2.85, 3.31, 24.64], [-3.08, 6.28, 24.68], [-0.02, 5.03, 24.2], [-0.73, 6.03, 25.04], [-5.34, 3.51, 24.83], [-3.74, 4.22, 48.19], [-2.13, 6.51, 48.38], [-2.27, 6.69, 45.53], [-3.59, 3.99, 45.42], [-3.65, 4.07, 42.4], [-2.2, 6.61, 42.4], [-2.2, 6.61, 39.42], [-3.65, 4.07, 39.42], [-3.65, 4.07, 36.45], [-2.2, 6.61, 36.45], [-2.2, 6.61, 33.47], [-3.65, 4.07, 33.47], [-3.84, 4.21, 30.55], [-2.16, 6.67, 30.42], [-2.38, 6.8, 27.6], [-3.43, 4.21, 27.31], [-8.93, 7.26, 48.19], [-10.21, 4.48, 48.38], [-10.35, 4.66, 45.53], [-8.79, 7.04, 45.42], [-8.84, 7.12, 42.4], [-10.29, 4.58, 42.4], [-10.29, 4.58, 39.42], [-8.84, 7.12, 39.42], [-8.84, 7.12, 36.45], [-10.29, 4.58, 36.45], [-10.29, 4.58, 33.47], [-8.84, 7.12, 33.47], [-8.99, 7.23, 30.52], [-10.3, 4.52, 30.53], [-10.56, 4.7, 27.46], [-8.88, 6.98, 27.25], [-7.78, 3.2, 48.19], [-6.17, 5.5, 48.38], [-6.31, 5.67, 45.53], [-7.63, 2.98, 45.42], [-7.69, 3.05, 42.4], [-6.25, 5.59, 42.4], [-6.25, 5.59, 39.42], [-7.69, 3.05, 39.42], [-7.69, 3.05, 36.45], [-6.25, 5.59, 36.45], [-6.25, 5.59, 33.47], [-7.69, 3.05, 33.47], [-7.93, 3.11, 30.44], [-6.24, 5.56, 30.55], [-6.51, 5.54, 27.44], [-7.75, 2.97, 27.38], [0.31, 5.23, 48.19], [-0.97, 2.45, 48.38], [-1.11, 2.63, 45.53], [0.45, 5.01, 45.42], [0.4, 5.09, 42.4], [-1.05, 2.55, 42.4], [-1.05, 2.55, 39.42], [0.4, 5.09, 39.42], [0.4, 5.09, 36.45], [-1.05, 2.55, 36.45], [-1.05, 2.55, 33.47], [0.4, 5.09, 33.47], [0.3, 5.33, 30.45], [-1.0, 2.61, 30.47], [-1.04, 2.93, 27.55], [0.51, 5.21, 27.76], [-12.98, 6.25, 48.19], [-11.37, 8.54, 48.38], [-11.51, 8.72, 45.53], [-12.83, 6.02, 45.42], [-12.89, 6.1, 42.4], [-11.44, 8.64, 42.4], [-11.44, 8.64, 39.42], [-12.89, 6.1, 39.42], [-12.89, 6.1, 36.45], [-11.44, 8.64, 36.45], [-11.44, 8.64, 33.47], [-12.89, 6.1, 33.47], [-13.03, 6.26, 30.44], [-11.42, 8.59, 30.47], [-11.58, 8.96, 27.55], [-12.92, 6.11, 27.68]], "largest_force_eV_per_A": 0.076}, "notes_on_the_results": {"warnings": ["Alone, the slab of Ag₂SO₄ carries a field, by which its bare levels were moved 0.13 eV."]}, "run_times": ["structure search with the learned potential PET-MAD and D3 (206 atoms): 672 s on 16 vCPUs (Intel Xeon).", "r²SCAN+rVV10 potentials and edges of a bulk crystal in our DFT code, 2 runs (2 to 14 atoms): 3 to 7 s each on 16 vCPUs (AMD EPYC).", "HSE06 band edges of a bulk crystal in our DFT code, 2 runs (2 to 14 atoms): 5 to 24 s each on 16 vCPUs (AMD EPYC).", "r²SCAN+rVV10 relaxation of a slab in our DFT code, 3 runs (80 to 206 atoms): 162 to 2,450 s each on 16 vCPUs (AMD EPYC, Intel Xeon).", "r²SCAN+rVV10 single point of a slab in our DFT code, 3 runs (80 to 206 atoms): 74 to 506 s each on 16 vCPUs (Intel Xeon)."]}